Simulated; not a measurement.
{"formula": "Y3AgGeS7", "space_group": "P6_3", "property": "band gap", "method": {"name": "HSE06, without phonons or spin–orbit coupling, but for the values that name the coupling", "program": "dft", "known_error": "In our tests on 80 compounds of Cu or Ag, HSE06 missed the measured gap by 0.35 eV on average, and was usually too narrow."}, "notes": ["HSE06's band edges were sought on its k-mesh, at points where the ground state's bands lie at or near their edges, and where its own levels pointed to a narrower gap. So a place that symmetry doesn't fix is usually taken from those bands, and is only rough.", "Coordinates of k are in the reciprocal axes of the conventional cell."], "values": {"band_gap_eV": 2.94, "gap_type": "direct", "valence_top_at": "near k = (0, 0, 0.34)", "conduction_bottom_at": "near k = (0, 0, 0.34)", "least_direct_gap_eV": 2.94, "band_gap_with_spin_orbit_eV": 2.94}, "structure": {"cell": {"a": 10.01, "c": 5.786}, "sites": [["Ag", "2a", 0, 0, 0], ["Y", "6c", 0.133, 0.3612, 0.3988], ["Ge", "2b", "1/3", "2/3", 0.8139], ["S", "2b", "1/3", "2/3", 0.1921], ["S", "6c", 0.1023, 0.5811, 0.6526], ["S", "6c", 0.1067, 0.2746, 0.9381]], "relaxed_in": "r²SCAN", "starting_structure": "a guess, made by putting other elements into another crystal's structure, and relaxing or resizing it with learned potentials"}, "ground_state": {"method": "r²SCAN", "program": "dft", "energy_above_hull_meV_per_atom": 14, "band_gap_eV": 2.33, "magnetic_order": "none"}, "notes_on_the_results": {"notes": ["The conduction bands are as low at K, to within 0.01 eV.", "Spin–orbit coupling doesn't change the gap in r²SCAN on this structure, and so is taken not to change HSE06's."]}, "run_times": {"this_property": ["HSE06 single point with band energies (24 atoms, 36 k-points, bands at 5 k-points): 83 s on 16 vCPUs (AMD EPYC).", "r²SCAN+SOC single point with band energies (24 atoms, 36 k-points, with a search for the band edges over many further k-points): 1.7 min on 16 vCPUs (AMD EPYC).", "Together these used 50 vCPU-minutes.", "Of these, the runs added for a study of the band edges with spin–orbit coupling (methods run: r²SCAN+SOC) used 28 vCPU-minutes.", "A calculation may also rest on runs that weren't added for it."]}}